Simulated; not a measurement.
{"series": "Ordered monolayers: R = phenyl; bare Cu(110); 3.72 molecules per nm²", "what_changes": "the head", "about": "These values are gathered from the members' own records, and the series may have further members that aren't given here. A pair of members is compared in the methods that have both. The methods disagree on it if two put it in opposite orders, each by more than any stated margin, and it's otherwise too close to tell if one is within that margin. Signs are counted likewise. A percentage is null where the mean size is within the margin. Agreement between methods doesn't show that they're right.", "quantities": [{"quantity": "the energy of the equation, per molecule, in eV", "methods_and_checks": ["Plane-wave PAW DFT in VASP 6.6.1, at 0 K with no vibrations. rev-vdW-DF2 relaxed the structures, and r²SCAN+rVV10, optB88-vdW and BEEF-vdW are single points on those. This slab is thin: in single points with six more planes, two layers bound about 0.05 eV (2 to 5%) more weakly, and their changes of work function were up to 0.1 eV more negative, which is a third of the smaller. These calculations missed our marks against measured monolayers, as their changes of work function are off by 69 to 87%, mostly too negative, and their energies are unchecked. A second, harder search of 55 random layers found a packing over 0.1 eV lower for 3 of them, by up to 0.3 eV (16%). It moved their changes of work function, which depend strongly on the packing, by about 0.14 eV (12%) on average, and by up to 1.6 eV."], "members": [{"member": "R–COOH → RCOO* + ½ H₂", "rev-vdW-DF2": -1.42, "r²SCAN+rVV10": -1.75, "optB88-vdW": -1.62, "BEEF-vdW": -1.17}, {"member": "R–NH₂ → RNH₂*", "rev-vdW-DF2": -1.04, "r²SCAN+rVV10": -1.23, "optB88-vdW": -1.19, "BEEF-vdW": -0.65}, {"member": "R–PO(OH)₂ → RPO₃H* + ½ H₂", "rev-vdW-DF2": -2.28, "r²SCAN+rVV10": -2.7, "optB88-vdW": -2.53, "BEEF-vdW": -1.73}, {"member": "R–SH → RS* + ½ H₂", "rev-vdW-DF2": -1.83, "r²SCAN+rVV10": -2.16, "optB88-vdW": -1.94, "BEEF-vdW": -1.25}], "agreement": {"margin": 0.1, "all methods": {"on_each_member's_sign": {"agree": 4, "disagree": 0}, "on_each_pair's_order": {"agree": 5, "disagree": 0, "too_close_to_tell": 1}}, "r²SCAN+rVV10 against rev-vdW-DF2": {"on_each_member's_sign": {"agree": 4, "disagree": 0}, "on_each_pair's_order": {"agree": 6, "disagree": 0}, "mean_difference": -0.318, "mean_absolute_difference_as_percent_of_the_mean_size": 19.3, "mean_absolute_difference_in_changes_between_members_as_percent_of_their_mean_size": 16.7}, "optB88-vdW against rev-vdW-DF2": {"on_each_member's_sign": {"agree": 4, "disagree": 0}, "on_each_pair's_order": {"agree": 6, "disagree": 0}, "mean_difference": -0.177, "mean_absolute_difference_as_percent_of_the_mean_size": 10.8, "mean_absolute_difference_in_changes_between_members_as_percent_of_their_mean_size": 11.4}, "BEEF-vdW against rev-vdW-DF2": {"on_each_member's_sign": {"agree": 4, "disagree": 0}, "on_each_pair's_order": {"agree": 5, "disagree": 0, "too_close_to_tell": 1}, "mean_difference": 0.443, "mean_absolute_difference_as_percent_of_the_mean_size": 26.9, "mean_absolute_difference_in_changes_between_members_as_percent_of_their_mean_size": 27.8}}}, {"quantity": "the change of work function, in eV", "methods_and_checks": ["Plane-wave PAW DFT in VASP 6.6.1, at 0 K with no vibrations. rev-vdW-DF2 relaxed the structures, and r²SCAN+rVV10, optB88-vdW and BEEF-vdW are single points on those. This slab is thin: in single points with six more planes, two layers bound about 0.05 eV (2 to 5%) more weakly, and their changes of work function were up to 0.1 eV more negative, which is a third of the smaller. These calculations missed our marks against measured monolayers, as their changes of work function are off by 69 to 87%, mostly too negative, and their energies are unchecked. A second, harder search of 55 random layers found a packing over 0.1 eV lower for 3 of them, by up to 0.3 eV (16%). It moved their changes of work function, which depend strongly on the packing, by about 0.14 eV (12%) on average, and by up to 1.6 eV."], "members": [{"member": "R–COOH → RCOO* + ½ H₂", "rev-vdW-DF2": -0.5, "r²SCAN+rVV10": -0.47, "optB88-vdW": -0.49, "BEEF-vdW": -0.34}, {"member": "R–NH₂ → RNH₂*", "rev-vdW-DF2": -1.6, "r²SCAN+rVV10": -1.63, "optB88-vdW": -1.63, "BEEF-vdW": -1.52}, {"member": "R–PO(OH)₂ → RPO₃H* + ½ H₂", "rev-vdW-DF2": -1.07, "r²SCAN+rVV10": -1.05, "optB88-vdW": -1.02, "BEEF-vdW": -0.91}, {"member": "R–SH → RS* + ½ H₂", "rev-vdW-DF2": -0.59, "r²SCAN+rVV10": -0.54, "optB88-vdW": -0.58, "BEEF-vdW": -0.43}], "agreement": {"margin": 0.3, "all methods": {"on_each_member's_sign": {"agree": 4, "disagree": 0}, "on_each_pair's_order": {"agree": 5, "disagree": 0, "too_close_to_tell": 1}}, "r²SCAN+rVV10 against rev-vdW-DF2": {"on_each_member's_sign": {"agree": 4, "disagree": 0}, "on_each_pair's_order": {"agree": 5, "disagree": 0, "too_close_to_tell": 1}, "mean_difference": 0.0175, "mean_absolute_difference_as_percent_of_the_mean_size": 3.5, "mean_absolute_difference_in_changes_between_members_as_percent_of_their_mean_size": 6.6}, "optB88-vdW against rev-vdW-DF2": {"on_each_member's_sign": {"agree": 4, "disagree": 0}, "on_each_pair's_order": {"agree": 5, "disagree": 0, "too_close_to_tell": 1}, "mean_difference": 0.01, "mean_absolute_difference_as_percent_of_the_mean_size": 2.7, "mean_absolute_difference_in_changes_between_members_as_percent_of_their_mean_size": 6.3}, "BEEF-vdW against rev-vdW-DF2": {"on_each_member's_sign": {"agree": 4, "disagree": 0}, "on_each_pair's_order": {"agree": 5, "disagree": 0, "too_close_to_tell": 1}, "mean_difference": 0.14, "mean_absolute_difference_as_percent_of_the_mean_size": 14.9, "mean_absolute_difference_in_changes_between_members_as_percent_of_their_mean_size": 6.3}}}]}